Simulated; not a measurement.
{"material": "Pbcn Rh₂S₃(100) on I-4 ZnAl₂Te₄(100)", "family": "junctions of semiconductors and insulators", "design": {"substrate": "ZnAl2Te4", "film": "Rh2S3", "fit": 1}, "method": "One abrupt interface between two stoichiometric slabs in vacuum, at 0 K, with the film strained to the substrate. Indices are on the axes of each space group's standard setting. Each crystal was relaxed beforehand in r²SCAN+rVV10 in VASP. The learned potential PET-MAD ranked its faces and endings, and with D3 chose the arrangement, and but for magnetic metals and some other magnets set the film's thinning and inner displacements and each slab's far face, which DFT holds as they are. r²SCAN+rVV10 in our DFT code (PAW, 480 eV, dipole correction) relaxed up to 6 Å on each side of the interface, and the same atoms of each slab alone, for up to three pairs of endings. The values are those of the pair with the highest work of separation less the cost of its two cuts, which is the potential's less what the bare slabs gain in DFT. Band edges are those of the unstrained bulk crystals in HSE06, plus any spin–orbit shift from r²SCAN in VASP, lined up by the atoms' potentials in each slab's middle, and followed to the interface along any field there.", "check_against_measurements": {"summary": "The valence offsets were compared with published measurements on 103 pairs, whatever face was measured, and the conduction offsets on 40, many of them derived from measured gaps. They were 0.91 and 0.93 eV off (root mean square). Half of the valence offsets were within 0.38 eV, but 19 missed by over 1 eV, and the worst by 3.9 eV. Sorted afterwards, those with a face that is said to be made neutral by a partly filled plane, or with a warning of a field, did no better than predicting no change, and those with a gap of over 6 eV were about 1.2 eV off. The work and the dipole are unchecked. About a fifth of the library was added after this comparison: most of its magnets, ordered alloys and semimetals, every crystal of over 24 atoms, and those with Pr, Nd or a noble gas.", "properties": {"valence offset": {"bar": "missed, with a mean error in a change of 0.92 eV, against a bar of 0.35 and 1.76 for predicting no change", "least_change_taken_as_resolved": "0.95 eV"}, "conduction offset": {"bar": "missed, with a mean error in a change of 0.70 eV, against a bar of 0.35 and 1.42 for predicting no change", "least_change_taken_as_resolved": "0.95 eV"}}}, "known_limit": "Our DFT code often warns that a k-mesh, which is shifted off Γ, lacks the crystal's symmetry. For 107 bulk crystals with that warning, the HSE06 gaps were within 0.1 eV of VASP's. Its effect on the slabs is untested.", "warnings": ["Nothing tests how far the two crystals would react in time, or whether this interface could be grown. Other faces, endings or oxygen contents can give very different values."], "caution": "Some of these results are doubtful; see the notes after them.", "substrate": {"formula": "ZnAl2Te4", "space_group": "I-4", "lattice_lengths_A": [6.006, 6.006, 11.836], "face": "(100)", "cells_in_the_ending": 1, "outer_planes_before_relaxing": "Te₂, ZnAl₂ at 1.6 Å (the cut goes through a plane of Te₄, and leaves it partly filled, with Te₂)", "on_the_relaxed_bare_face": "each element's outermost atom lies at a depth of 0.0 Å for Te, 1.5 Å for Al and 2.0 Å for Zn", "hse06_gap_eV": 2.2, "r2scan_rvv10_gap_without_spin_orbit_coupling_eV": 2.06, "spin_orbit_coupling_included": true, "bare_ionisation_energy_eV": 6.1, "bare_electron_affinity_eV": 3.9}, "film": {"formula": "Rh2S3", "space_group": "Pbcn", "lattice_lengths_A": [8.486, 5.989, 6.145], "face": "(100)", "cells_in_the_ending": 1, "outer_planes_before_relaxing": "S₂, Rh₂ at 0.4 Å, S₂ at 1.3 Å, Rh₂ at 2.2 Å", "on_the_relaxed_bare_face": "each element's outermost atom lies at a depth of 0.0 Å for S and 0.5 Å for Rh", "note": "The lattice lengths are the unstrained crystal's, and the bare levels the strained film's.", "hse06_gap_eV": 1.14, "r2scan_rvv10_gap_without_spin_orbit_coupling_eV": 0.46, "spin_orbit_coupling_included": true, "bare_ionisation_energy_eV": 5.75, "bare_electron_affinity_eV": 4.6}, "fit": "2 cells of Rh₂S₃(100) on 1 of ZnAl₂Te₄(100), with [001] along [010], in 71.1 Å² and 162 atoms; the film is strained by −1.2% and −2.3% in the plane and +1.3% along its normal", "values": {"valence_offset_eV": 1.22, "conduction_offset_eV": 0.17, "work_of_separation_J_per_m2": 0.46, "shortest_distance_across_A": 2.63, "interface_dipole_eV": 0.87, "alignment": "staggered (type II), with the lower conduction edge in ZnAl₂Te₄ and the higher valence edge in Rh₂S₃"}, "standard_errors": {}, "definitions": {"valence_offset_eV": "The film's valence edge less the substrate's.", "conduction_offset_eV": "The film's conduction edge less the substrate's.", "work_of_separation_J_per_m2": "The energy to part the interface into two relaxed slabs, with the film still strained.", "shortest_distance_across_A": "The shortest distance between an atom of the substrate and one of the film.", "interface_dipole_eV": "How far joining raises the film's levels against the substrate's, from where a common vacuum level puts them."}, "search": ["the learned potential PET-MAD, with D3's dispersion, relaxed 32 placings, and has a work of separation of 0.41 J/m² for this one", "ZnAl₂Te₄ ends, before relaxing and in one cell of its face, in Te₂, ZnAl₂ at 1.6 Å (the cut goes through a plane of Te₄, and leaves it partly filled, with Te₂)", "Rh₂S₃ ends, before relaxing and in one cell of its face, in S₂, Rh₂ at 0.4 Å, S₂ at 1.3 Å, Rh₂ at 2.2 Å"], "other_endings": [], "bonding": "shortest distance across 2.63 Å (Rh–Te, the film's atom first); contacts within 1.17 times their covalent radii and 0.7 Å of both atoms' shortest: Rh–Te 2.8 per nm² at 2.63–2.65 Å", "structure": {"cell_A": [[6.006, 0.0, 0.0], [0.0, 11.836, 0.0], [0.0, 0.0, 57.6]], "symbols": "Te Te Zn Al Al Te Te Te Te Zn Al Al Te Te Te Te Zn Al Al Te Te Te Te Zn Al Al Te Te Te Te Zn Al Al Te Te Te Te Zn Al Al Te Te S S Rh Rh S S Rh Rh S S S S Rh Rh S S Rh Rh S S S S Rh Rh S S Rh Rh S S S S Rh Rh S S Rh Rh S S S S Rh Rh S S Rh Rh S S S S Rh Rh S S Rh Rh S S S S Rh Rh S S Rh Rh S S S S Rh Rh S S Rh Rh S S S S Rh Rh S S Rh Rh S S S S Rh Rh S S Rh Rh S S S S Rh Rh S S Rh Rh S S S S Rh Rh S S Rh Rh S S", "substrate_atoms": 42, "positions_from_the_learned_potential_A": [[4.56, 7.34, 6.58], [1.44, 10.41, 6.66], [3.4, 6.43, 8.61], [2.59, 11.36, 8.68], [5.97, 8.82, 8.09], [1.43, 1.6, 9.69], [4.59, 4.35, 9.72], [4.51, 10.21, 9.91], [1.48, 7.56, 9.92], [6.0, 0.03, 11.32], [0.01, 5.9, 11.31], [3.02, 2.97, 11.32], [4.44, 7.49, 12.73], [1.59, 10.27, 12.75], [1.41, 4.35, 12.88], [4.57, 1.57, 12.9], [3.0, 5.92, 14.32], [3.0, 0.0, 14.32], [0.0, 8.88, 14.32], [1.43, 1.57, 15.73], [4.59, 4.35, 15.75], [4.42, 10.27, 15.88], [1.57, 7.49, 15.9], [0.0, 0.0, 17.32], [0.0, 5.92, 17.32], [3.0, 2.96, 17.32], [4.44, 7.49, 18.73], [1.59, 10.27, 18.75], [1.41, 4.35, 18.89], [4.57, 1.57, 18.91], [2.99, 5.94, 20.3], [3.0, 11.82, 20.31], [6.0, 8.89, 20.28], [1.51, 1.66, 21.76], [4.49, 4.23, 21.75], [4.41, 10.21, 21.89], [1.55, 7.55, 21.94], [5.7, 0.37, 23.03], [0.27, 5.56, 22.96], [3.03, 2.89, 23.62], [1.95, 4.99, 24.8], [3.99, 0.81, 24.87], [0.85, 11.08, 51.02], [3.86, 0.55, 51.02], [4.73, 10.35, 50.47], [1.74, 1.28, 50.47], [5.97, 2.51, 49.74], [2.97, 9.12, 49.74], [4.21, 1.37, 48.76], [1.21, 10.26, 48.77], [2.05, 0.53, 48.33], [5.05, 11.1, 48.33], [5.03, 2.2, 46.72], [2.02, 9.44, 46.72], [1.21, 1.39, 46.33], [4.21, 10.24, 46.34], [2.92, 0.18, 45.41], [5.91, 11.46, 45.41], [1.61, 10.25, 44.49], [4.61, 1.4, 44.49], [3.8, 9.44, 44.1], [0.81, 2.19, 44.1], [0.81, 11.07, 42.42], [3.8, 0.57, 42.42], [4.61, 10.27, 42.04], [1.61, 1.38, 42.03], [5.91, 2.58, 41.12], [2.92, 9.06, 41.11], [4.21, 1.36, 40.19], [1.22, 10.26, 40.19], [2.02, 0.57, 39.81], [5.03, 11.07, 39.8], [5.03, 2.19, 38.13], [2.02, 9.44, 38.12], [1.22, 1.38, 37.74], [4.21, 10.24, 37.74], [2.92, 0.18, 36.82], [5.91, 11.46, 36.81], [1.61, 10.25, 35.89], [4.61, 1.4, 35.89], [3.8, 9.44, 35.51], [0.81, 2.19, 35.51], [0.81, 11.07, 33.83], [3.8, 0.57, 33.83], [4.61, 10.27, 33.44], [1.61, 1.38, 33.44], [5.91, 2.58, 32.52], [2.92, 9.06, 32.52], [4.21, 1.37, 31.6], [1.21, 10.27, 31.6], [2.02, 0.57, 31.21], [5.03, 11.08, 31.21], [5.04, 2.2, 29.56], [2.05, 9.42, 29.59], [1.21, 1.38, 29.16], [4.22, 10.25, 29.16], [2.96, 0.21, 28.21], [5.97, 11.39, 28.17], [1.73, 10.17, 27.44], [4.7, 1.45, 27.33], [3.85, 9.44, 26.89], [0.88, 2.16, 26.93], [0.85, 5.16, 51.02], [3.86, 6.47, 51.02], [4.73, 4.43, 50.47], [1.74, 7.2, 50.47], [5.97, 8.43, 49.74], [2.97, 3.2, 49.74], [4.21, 7.29, 48.76], [1.21, 4.35, 48.77], [2.05, 6.45, 48.33], [5.05, 5.18, 48.33], [5.03, 8.12, 46.72], [2.02, 3.52, 46.72], [1.21, 7.31, 46.33], [4.21, 4.32, 46.34], [2.92, 6.1, 45.41], [5.91, 5.54, 45.41], [1.61, 4.34, 44.49], [4.61, 7.31, 44.49], [3.8, 3.52, 44.1], [0.81, 8.11, 44.1], [0.81, 5.15, 42.42], [3.8, 6.48, 42.42], [4.61, 4.36, 42.04], [1.61, 7.3, 42.03], [5.91, 8.5, 41.12], [2.92, 3.14, 41.11], [4.21, 7.28, 40.19], [1.22, 4.34, 40.19], [2.02, 6.48, 39.81], [5.03, 5.15, 39.8], [5.03, 8.11, 38.13], [2.02, 3.52, 38.12], [1.22, 7.3, 37.74], [4.21, 4.32, 37.74], [2.92, 6.1, 36.82], [5.91, 5.54, 36.81], [1.61, 4.34, 35.89], [4.61, 7.31, 35.89], [3.8, 3.52, 35.51], [0.81, 8.11, 35.51], [0.81, 5.15, 33.83], [3.8, 6.48, 33.83], [4.61, 4.36, 33.44], [1.61, 7.3, 33.44], [5.91, 8.5, 32.52], [2.92, 3.14, 32.52], [4.21, 7.28, 31.6], [1.21, 4.35, 31.6], [2.02, 6.48, 31.21], [5.03, 5.16, 31.22], [5.05, 8.14, 29.6], [2.03, 3.51, 29.56], [1.21, 7.31, 29.16], [4.22, 4.34, 29.18], [2.97, 6.16, 28.21], [5.96, 5.51, 28.21], [1.7, 4.27, 27.36], [4.73, 7.39, 27.45], [3.91, 3.56, 26.98], [0.85, 8.11, 26.89]], "relaxed_positions_A": [[4.56, 7.34, 6.58], [1.44, 10.41, 6.66], [3.4, 6.43, 8.61], [2.59, 11.36, 8.68], [5.97, 8.82, 8.09], [1.43, 1.6, 9.69], [4.59, 4.35, 9.72], [4.51, 10.21, 9.91], [1.48, 7.56, 9.92], [6.0, 0.03, 11.32], [0.01, 5.9, 11.31], [3.02, 2.97, 11.32], [4.44, 7.49, 12.73], [1.59, 10.27, 12.75], [1.41, 4.35, 12.88], [4.57, 1.57, 12.9], [3.0, 5.92, 14.32], [3.0, 0.0, 14.32], [0.0, 8.88, 14.32], [1.43, 1.57, 15.73], [4.59, 4.35, 15.75], [4.42, 10.27, 15.88], [1.57, 7.49, 15.9], [0.0, 0.0, 17.32], [0.0, 5.92, 17.32], [3.0, 2.96, 17.32], [4.44, 7.49, 18.73], [1.59, 10.27, 18.75], [1.41, 4.35, 18.89], [4.57, 1.57, 18.91], [3.0, 5.94, 20.34], [2.99, 11.83, 20.35], [5.99, 8.9, 20.29], [1.52, 1.68, 21.77], [4.49, 4.25, 21.79], [4.43, 10.23, 21.9], [1.55, 7.56, 21.93], [5.72, 0.42, 23.08], [0.26, 5.6, 23.02], [3.03, 2.91, 23.69], [1.94, 5.04, 24.85], [3.97, 0.78, 24.9], [0.87, 11.08, 51.0], [3.87, 0.55, 51.0], [4.75, 10.35, 50.46], [1.75, 1.28, 50.46], [5.99, 2.51, 49.72], [2.98, 9.12, 49.72], [4.23, 1.37, 48.75], [1.23, 10.26, 48.75], [2.06, 0.53, 48.32], [5.06, 11.1, 48.32], [5.04, 2.19, 46.71], [2.03, 9.43, 46.71], [1.23, 1.39, 46.32], [4.22, 10.24, 46.32], [2.94, 0.18, 45.4], [5.92, 11.45, 45.39], [1.62, 10.25, 44.47], [4.63, 1.39, 44.47], [3.81, 9.44, 44.09], [0.82, 2.19, 44.09], [0.82, 11.07, 42.4], [3.81, 0.56, 42.41], [4.63, 10.27, 42.02], [1.62, 1.38, 42.02], [5.92, 2.58, 41.1], [2.94, 9.06, 41.1], [4.23, 1.36, 40.18], [1.23, 10.25, 40.18], [2.03, 0.56, 39.79], [5.04, 11.07, 39.79], [5.05, 2.19, 38.11], [2.03, 9.44, 38.11], [1.23, 1.38, 37.72], [4.23, 10.24, 37.72], [2.94, 0.18, 36.8], [5.92, 11.45, 36.8], [1.62, 10.25, 35.88], [4.63, 1.39, 35.88], [3.81, 9.44, 35.49], [0.82, 2.19, 35.49], [0.82, 11.07, 33.81], [3.81, 0.56, 33.81], [4.63, 10.27, 33.43], [1.62, 1.38, 33.42], [5.92, 2.58, 32.51], [2.94, 9.06, 32.5], [4.22, 1.37, 31.59], [1.22, 10.27, 31.58], [2.04, 0.56, 31.19], [5.05, 11.08, 31.19], [5.06, 2.2, 29.55], [2.06, 9.42, 29.55], [1.23, 1.38, 29.14], [4.23, 10.24, 29.16], [2.96, 0.2, 28.2], [5.98, 11.4, 28.17], [1.74, 10.16, 27.42], [4.71, 1.43, 27.34], [3.86, 9.44, 26.87], [0.87, 2.17, 26.9], [0.87, 5.16, 51.0], [3.87, 6.47, 51.0], [4.75, 4.43, 50.46], [1.75, 7.2, 50.46], [5.99, 8.43, 49.72], [2.98, 3.2, 49.72], [4.23, 7.28, 48.75], [1.23, 4.34, 48.75], [2.06, 6.45, 48.32], [5.06, 5.18, 48.32], [5.04, 8.11, 46.71], [2.03, 3.52, 46.71], [1.23, 7.31, 46.32], [4.22, 4.32, 46.32], [2.94, 6.09, 45.4], [5.92, 5.53, 45.39], [1.62, 4.33, 44.47], [4.63, 7.31, 44.47], [3.81, 3.52, 44.09], [0.82, 8.11, 44.09], [0.82, 5.15, 42.4], [3.81, 6.48, 42.41], [4.63, 4.35, 42.02], [1.62, 7.29, 42.02], [5.92, 8.5, 41.1], [2.94, 3.14, 41.1], [4.23, 7.28, 40.18], [1.23, 4.33, 40.18], [2.03, 6.48, 39.79], [5.04, 5.15, 39.79], [5.05, 8.11, 38.11], [2.03, 3.52, 38.11], [1.23, 7.29, 37.72], [4.23, 4.32, 37.72], [2.94, 6.09, 36.8], [5.92, 5.53, 36.8], [1.62, 4.33, 35.88], [4.63, 7.31, 35.88], [3.81, 3.52, 35.49], [0.82, 8.11, 35.49], [0.82, 5.15, 33.81], [3.81, 6.48, 33.81], [4.63, 4.35, 33.43], [1.62, 7.29, 33.42], [5.92, 8.5, 32.51], [2.94, 3.14, 32.5], [4.22, 7.28, 31.58], [1.22, 4.34, 31.59], [2.04, 6.47, 31.19], [5.05, 5.16, 31.2], [5.06, 8.13, 29.55], [2.05, 3.5, 29.55], [1.22, 7.3, 29.16], [4.23, 4.34, 29.17], [2.98, 6.15, 28.2], [5.97, 5.5, 28.2], [1.71, 4.27, 27.37], [4.74, 7.38, 27.43], [3.9, 3.54, 26.95], [0.85, 8.1, 26.85]], "largest_force_eV_per_A": 0.017}, "notes_on_the_results": {"warnings": ["ZnAl₂Te₄'s bare levels, and so the dipole, are those of its partly filled plane, and may be far from a real surface's. So may the line-up, where the crystals hardly bond."]}, "run_times": ["structure search with the learned potential PET-MAD and D3 (162 atoms): 308 s on 16 vCPUs (AMD EPYC).", "r²SCAN+rVV10 potentials and edges of a bulk crystal in our DFT code, 2 runs (7 to 20 atoms): 7 to 11 s each on 16 vCPUs (AMD EPYC, Intel Xeon).", "HSE06 band edges of a bulk crystal in our DFT code (7 atoms): 9 s on 16 vCPUs (AMD EPYC).", "HSE06 band edges of a bulk crystal in our DFT code (20 atoms): 10 s on 60 vCPUs (AMD EPYC).", "r²SCAN+rVV10 relaxation of a slab in our DFT code, 3 runs (42 to 162 atoms): 60 to 570 s each on 16 vCPUs (AMD EPYC, Intel Xeon).", "r²SCAN+rVV10 single point of a slab in our DFT code, 3 runs (42 to 162 atoms): 28 to 325 s each on 16 vCPUs (AMD EPYC, Intel Xeon)."]}